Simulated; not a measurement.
{"formula": "La5Sn3O", "space_group": "I4/mcm", "property": "Bader charges", "method": {"name": "r²SCAN, with Bader's analysis of the density", "program": "our DFT code", "known_error": "In our tests on over 100 crystals, our DFT code's and VASP's mean charges of an element differed by 0.01 e in the median, and by about 0.3 e at most, in perchlorates, where our DFT code's match a calculation with all the electrons."}, "notes": ["Sites are numbered by element in the order of the structure's list, and are given only where an element's atoms differ by 0.05 e or more.", "A Bader charge is not an oxidation state: in a salt it's usually smaller, and in an alloy it also counts how the atoms share the space.", "Our own script averages the atoms' charges, and gives any maximum of the density on a bond between two like atoms of a non-metal or metalloid to those atoms.", "Electrons between the atoms, as in an electride, count as an atom's unless the density has a maximum there.", "The values leave out spin–orbit coupling."], "caution": "The crystal's structure or ground state is in some doubt; see the notes after the results.", "values": {"mean_charges_e": {"La": 1.4, "Sn": -1.87, "O": -1.4}, "charges_of_unlike_sites_e": {"La1": 1.29, "La2": 1.43, "Sn1": -2.07, "Sn2": -1.77}, "mean_basin_volumes_Å3": {"La": 26.1, "Sn": 44.2, "O": 14.6}}, "structure": {"cell": {"a": 8.719, "c": 14.607}, "sites": [["La", "4c", 0, 0, 0], ["La", "16l", 0.1521, 0.6521, 0.1498], ["Sn", "4a", 0, 0, 0.25], ["Sn", "8h", 0.3571, 0.8571, 0], ["O", "4b", 0, 0.5, 0.25]], "relaxed_in": "r²SCAN", "starting_structure": "a guess, made by putting other elements into another crystal's structure, and relaxing or resizing it with learned potentials"}, "ground_state": {"method": "r²SCAN", "program": "our DFT code", "energy_above_hull_meV_per_atom": 0, "magnetic_order": "ferromagnetic"}, "notes_on_the_results": {"notes": ["The remaining notes are on the crystal's structure and ground state.", "DFT often gives a metal weak moments that the real one lacks, so this one's may not be real."]}, "run_times": {"this_property": ["Our DFT code, r²SCAN single point with Bader charges (18 atoms, 200 k-points, spin-polarised): 79 s on 16 vCPUs (AMD EPYC)."]}}